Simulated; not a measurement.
{"property": "how strain changes a point defect's energies", "host": "3C-SiC", "formula": "SiC", "defect": "Se on a site of C", "symbol": "Se_C", "method": "Plane-wave PAW DFT, in a supercell of 256 sites with one k-point away from Γ, Gaussian smearing of 0.01 eV and no symmetry, at 0 K and without vibrations, dispersion or spin–orbit coupling. Each charge starts from its own lowest site, structure and spin, which a search of many sites, rebonded shapes and random moves had found in r²SCAN and HSE06, without strain. HSE06 relaxed the atoms to 0.005 eV/Å without strain, and to 0.01 at each strain of the series. DD-r²SCAN and r²SCAN each moved the atoms again, without strain. Each method has its own lattice and elastic constants, and its cutoff's middle is 390 eV in HSE06, 450 eV in DD-r²SCAN and 450 eV in r²SCAN. DD-r²SCAN is a dielectric-dependent global hybrid on r²SCAN, whose 15.3% of exact exchange is the inverse of r²SCAN's optical permittivity. G₀W₀ gives only the slope of the host's gap, on r²SCAN's orbitals and lattice and among 6×6×6 k-points. Each relaxed cell was searched for lower electronic states. A strained one starts from the unstrained structure and magnetic order, so another form may come lower under strain. Dipoles come from the stress less the perfect supercell's, averaged over the defect's own symmetry. Charged formation energies have Kumagai and Oba's correction, with r²SCAN's static permittivity and its slope in the strain. Their dipoles take the band edge's own slope, in place of the program's estimated offset.", "known_error": "Against measurements, and as a share of their mean size, HSE06 missed the volumes of 12 dopants in Si, Ge, GaAs and diamond by 20% on average, the pressure shifts of 16 levels in Si, Ge, GaAs and InP by 19%, and the traceless dipoles of 6 defects in Si and diamond by 26%, with every clear sign right. Most of those levels' shifts are largely the band's own. No other host was checked, and so no oxide or nitride.", "definitions": "Strain and stress are positive in tension. The conventional cell's a lies along x and its b in the plane of x and y, and tensors are listed as xx, yy, zz, yz, xz and xy. The elastic dipole is minus the formation energy's slope in the strain, with the atoms' chemical potentials fixed. The relaxation volume is that energy's slope in the pressure, where 1 Å³ is 6.24 meV/GPa. It's the crystal's change of volume at a fixed number of sites. An atom's listed neighbours are only its nearest, and may leave out bonds that are over about a tenth longer. A charged defect's values depend on where its electrons go, and have the Fermi level tied to the valence band's top unless they name the conduction band. Where a strain splits either edge, dipoles and slopes take its mean, while the series takes the highest valence state and the lowest conduction one. Under biaxial strain the crystal is a film on the named plane with a free face, and under uniaxial stress a bar along the named direction with free sides, both by linear elasticity.", "notes": [], "host_crystal": {"space_group": "F-43m", "a_b_c_Å": {"HSE06": [4.349, 4.349, 4.349], "DD-r²SCAN": [4.344, 4.344, 4.344], "r²SCAN": [4.357, 4.357, 4.357]}, "volume_per_atom_Å3": {"HSE06": 10.28, "DD-r²SCAN": 10.25, "r²SCAN": 10.34}, "bulk_modulus_GPa": {"HSE06": 232, "DD-r²SCAN": 235, "r²SCAN": 226}, "elastic_constants_in_HSE06_GPa": {"C11": 416, "C12": 140, "C44": 259}, "band_gap_eV": {"HSE06": 2.22, "DD-r²SCAN": 2.6, "r²SCAN": 1.72}, "gap_under_pressure_meV_per_GPa": {"HSE06": -2.6, "DD-r²SCAN": -1.9, "r²SCAN": -2.8, "G₀W₀": -0.7}, "dipole_to_add_per_unit_charge_for_the_conduction_band_in_HSE06_eV": [-0.6, -0.6, -0.6, 0.0, 0.0, 0.0]}, "states": [{"charge": 2, "net_spin_μB": 0, "structure_in_HSE06": {"point_group_within_0.04_Å": "-43m", "in_words": "One Se has 4 Si at 2.24 Å, and lies on a site of C, which in the perfect crystal has 4 neighbours at a mean 1.88 Å. The host's other largest moves are Si by 0.36 Å, Si by 0.36 Å, Si by 0.36 Å and Si by 0.36 Å.", "nearest_atoms_Å": ["Se 0.00 0.00 0.00", "Si 1.29 1.29 -1.29", "Si 1.30 -1.29 1.29", "Si -1.29 -1.29 -1.30", "Si -1.29 1.30 1.29"]}, "Bader_charges_and_volumes_in_HSE06": "Se -1.51 e and 21.5 Å³; the perfect host's C -2.86 e and 16.3 Å³; the perfect host's Si +2.86 e and 4.3 Å³", "elastic_dipole_eV": {"HSE06": [19.2, 19.2, 19.2, 0.0, 0.0, 0.0], "DD-r²SCAN": [19.5, 19.5, 19.5, 0.0, 0.0, 0.0], "r²SCAN": [19.4, 19.4, 19.4, 0.0, 0.0, 0.0]}, "relaxation_volume_Å3": {"HSE06": 13.2, "DD-r²SCAN": 13.3, "r²SCAN": 13.7}, "relaxation_volume_with_the_Fermi_level_at_the_conduction_band_Å3": {"HSE06": 12.4, "DD-r²SCAN": 12.7, "r²SCAN": 12.8}, "slopes_of_the_formation_energy": {"meV_per_%_of_biaxial_strain": {"(0 0 1)": {"HSE06": -254, "DD-r²SCAN": -262, "r²SCAN": -263}}, "meV_per_%_of_strain_under_uniaxial_stress": {"[1 1 0]": {"HSE06": -134, "DD-r²SCAN": -139, "r²SCAN": -139}}}}], "agreement_of_the_methods": "Each of the defect's volumes and slopes has 3 methods. Of the 4 that aren't close to zero, they agree on every sign, and their range is a median 3% of the largest size.", "series_in_HSE06": {"hydrostatic_pressure": {"volume_change_%": [-1.5, 0.0, 1.5], "pressure_GPa": [3.59, 0.0, -3.38], "band_gap_eV": [2.214, 2.224, 2.232], "charge_+2": {"change_in_formation_energy_meV": [291, 0, -284], "the_same_at_the_conduction_band_meV": [272, 0, -267], "mean_distance_from_Se_to_its_4_nearest_Si_Å": [2.233, 2.244, 2.254]}}, "biaxial_strain_on_(0 0 1)": {"strain_%": [-2.0, -1.0, 0.0, 1.0, 2.0], "stress_GPa": [-9.89, -4.78, 0.0, 4.47, 8.65], "volume_change_per_unit_strain": 1.33, "band_gap_eV": [2.02, 2.123, 2.224, 2.052, 1.89], "rise_of_the_valence_top_beyond_its_mean_slope_meV": [89, 42, 0, 77, 153], "what_spin–orbit_coupling_would_add_to_that_rise_meV": [-1, -1, 0, -5, -6], "charge_+2": {"change_in_formation_energy_meV": [686, 338, 0, -99, -204], "the_same_at_the_conduction_band_meV": [278, 136, 0, -443, -871], "mean_distance_from_Se_to_its_4_nearest_Si_Å": [2.226, 2.235, 2.244, 2.253, 2.262]}}, "uniaxial_stress_along_[1 1 0]": {"strain_%": [-1.0, 0.0, 1.0], "stress_GPa": [-5.02, 0.0, 4.76], "volume_change_per_unit_strain": 0.7, "band_gap_eV": [2.122, 2.224, 2.128], "rise_of_the_valence_top_beyond_its_mean_slope_meV": [70, 0, 40], "what_spin–orbit_coupling_would_add_to_that_rise_meV": [-6, 0, -4], "charge_+2": {"change_in_formation_energy_meV": [274, 0, -54], "the_same_at_the_conduction_band_meV": [70, 0, -245], "mean_distance_from_Se_to_its_4_nearest_Si_Å": [2.239, 2.244, 2.249]}}}, "run_times": ["HSE06 relaxation and search for lower states of the perfect supercell, in the DFT code (256 atoms): 32 s on one H200.", "HSE06 relaxation and search for lower states, in the DFT code (256 atoms): 36 s on one H100.", "HSE06 relaxations and searches for lower states under strain of the perfect supercell, in the DFT code, 2 runs (256 atoms): 46 to 71 s each on one H200.", "HSE06 relaxations and searches for lower states under strain of the perfect supercell, in the DFT code (256 atoms): 48 s on one H100.", "HSE06 relaxations and searches for lower states under strain, in the DFT code (256 atoms): 187 s on one H100.", "DD-r²SCAN relaxation and search for lower states of the perfect supercell, in the DFT code (256 atoms): 35 s on one H200.", "DD-r²SCAN relaxation and search for lower states, in the DFT code (256 atoms): 44 s on one H100.", "r²SCAN relaxation and search for lower states of the perfect supercell, in the DFT code (256 atoms): 128 s on 8 vCPUs (AMD EPYC).", "r²SCAN relaxation and search for lower states, in the DFT code (256 atoms): 200 s on 8 vCPUs (Intel Xeon)."]}